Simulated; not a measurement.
{"material": "Pnma SrRuO₃(100) on P-3m1 BaMg₂Sb₂(10-11)", "family": "metals on semiconductors and insulators", "design": {"substrate": "BaMg2Sb2", "film": "SrRuO3", "fit": 1}, "method": "One abrupt interface between two stoichiometric slabs in vacuum, at 0 K, with the film strained to the substrate. Indices are on the axes of each space group's standard setting. Each crystal was relaxed beforehand in r²SCAN+rVV10 in VASP. The learned potential PET-MAD ranked its faces and endings, and with D3 chose the arrangement, and but for magnetic metals and some other magnets set the film's thinning and inner displacements and each slab's far face, which DFT holds as they are. r²SCAN+rVV10 in our DFT code (PAW, 480 eV, dipole correction) relaxed up to 6 Å on each side of the interface, and the same atoms of each slab alone, for up to three pairs of endings. The values are those of the pair with the highest work of separation less the cost of its two cuts, which is the potential's less what the bare slabs gain in DFT. Band edges are those of the unstrained bulk crystals in HSE06, plus any spin–orbit shift from r²SCAN in VASP, lined up by the atoms' potentials in each slab's middle, and followed to the interface along any field there.", "check_against_measurements": {"summary": "The barriers were compared with published measurements on 249 pairs, whatever face was measured and with a pair's two barriers related by its measured gap, and were 0.45 eV off for electrons and 0.53 for holes (root mean square), with the largest misses on wide gaps. Their differences between two substrates under one metal beat predicting none, though for electrons only narrowly without the gaps of over 5 eV, but those between two metals on one substrate didn't: they were 0.44 eV off against 0.38, though 70% of those measured at 0.2 eV or more had the right sign. The works were compared with those of 62 pairs, mostly from liquid drops on ceramics or glass and then raised by 28% (the median by which the solid metals' calculated surface energies exceed their liquids' measured surface tensions), and were 0.76 J/m² too high on average, most of all on nitrides, SiC and diamond, and their differences were worse than predicting none (1.04 against 0.54 J/m²). The dipole is unchecked. Where two metals' barriers were calculated to differ by 0.65 eV or more, the measured difference was typically a third of that, so a ranking of metals is the calculation's, and may not hold in real contacts. The 25 electron barriers that were calculated at 0.6 eV or less, with 1.5 eV or more for holes, were 0.5 eV too low on average. About a fifth of the library was added after this comparison: most of its magnets, ordered alloys and semimetals, every crystal of over 24 atoms, and those with Pr, Nd or a noble gas. Eleven electron barriers with those metals, seven of them Cr's, were then 0.77 eV off, or 0.43 without Cr on BN, which was 2.2 eV too low. Three more were stopped unfinished.", "properties": {"electron barrier": {"bar": "missed, with an error in a change of substrate of 0.63 eV, against a bar of 0.40 and 1.31 for predicting no change", "least_change_taken_as_resolved": "0.65 eV"}, "hole barrier": {"bar": "missed, with an error in a change of substrate of 0.80 eV, against a bar of 0.40 and 1.71 for predicting no change", "least_change_taken_as_resolved": "0.8 eV"}}, "failed": {"a barrier's change between two metals on one substrate": "an error of 0.44 eV, against a bar of 0.40 and 0.38 for predicting no change", "work of separation": "an error in a change of 1.04 J/m², against a bar of 0.45 and 0.54 for predicting no change"}}, "known_limit": "Against measurements of liquid metals on crystals with a gap, this method's works of separation did worse than predicting no change. They are those of ideal, clean faces, and can be many times the measured ones, above all on diamond, SiC and nitrides.", "warnings": ["Nothing tests how far the two crystals would react in time, or whether this interface could be grown. Other faces, endings or oxygen contents can give very different values."], "substrate": {"formula": "BaMg2Sb2", "space_group": "P-3m1", "lattice_lengths_A": [4.776, 4.776, 8.149], "face": "(10-11)", "cells_in_the_ending": 1, "outer_planes_before_relaxing": "Mg, BaSb at 1.0 Å, Sb at 1.3 Å, Mg at 2.1 Å", "on_the_relaxed_bare_face": "each element's outermost atom lies at a depth of 0.0 Å for Mg, 0.3 Å for Sb and 0.6 Å for Ba", "hse06_gap_eV": 1.17, "r2scan_rvv10_gap_without_spin_orbit_coupling_eV": 1.16, "spin_orbit_coupling_included": true, "bare_ionisation_energy_eV": 3.87, "bare_electron_affinity_eV": 2.71}, "film": {"formula": "SrRuO3", "space_group": "Pnma", "lattice_lengths_A": [5.531, 7.848, 5.568], "face": "(100)", "cells_in_the_ending": 1, "outer_planes_before_relaxing": "O, O at 0.3 Å, Sr₂Ru₂O₂ at 1.5 Å, O₂ at 2.8 Å (the cut goes through a plane of O₂, and leaves it partly filled, with O)", "on_the_relaxed_bare_face": "each element's outermost atom lies at a depth of 0.0 Å for O, 1.1 Å for Ru and 1.1 Å for Sr", "note": "The lattice lengths are the unstrained crystal's, and the bare levels the strained film's.", "bare_work_function_eV": 5.0}, "fit": "2 cells of SrRuO₃(100) on 2 of BaMg₂Sb₂(10-11), with [011] along [2-1-1-3], in 87.3 Å² and 160 atoms; the film is strained by +4.3% and −4.2% in the plane and +0.0% along its normal", "values": {"electron_barrier_eV": 1.1, "hole_barrier_eV": 0.07, "work_of_separation_J_per_m2": 1.27, "shortest_distance_across_A": 1.9, "interface_dipole_eV": 1.2}, "standard_errors": {}, "definitions": {"electron_barrier_eV": "The substrate's conduction edge less the Fermi level.", "hole_barrier_eV": "The Fermi level less the substrate's valence edge.", "work_of_separation_J_per_m2": "The energy to part the interface into two relaxed slabs, with the film still strained.", "shortest_distance_across_A": "The shortest distance between an atom of the substrate and one of the film.", "interface_dipole_eV": "How far joining raises the film's levels against the substrate's, from where a common vacuum level puts them."}, "search": ["the learned potential PET-MAD, with D3's dispersion, relaxed 48 placings of 3 pairs of endings, and has a work of separation of 1.58 J/m² for this one", "BaMg₂Sb₂ ends, before relaxing and in one cell of its face, in Mg, BaSb at 1.0 Å, Sb at 1.3 Å, Mg at 2.1 Å", "SrRuO₃ ends, before relaxing and in one cell of its face, in O, O at 0.3 Å, Sr₂Ru₂O₂ at 1.5 Å, O₂ at 2.8 Å (the cut goes through a plane of O₂, and leaves it partly filled, with O)", "in the search, ferromagnetic SrRuO₃ kept its bulk's structure throughout"], "other_endings": ["in the same DFT with SrRuO₃ ending in O₂, Sr₂Ru₂O₂ at 1.2 Å, O₂ at 2.4 Å, O₂ at 2.8 Å, which ranks 0.17 J/m² behind: electron barrier 0.71 eV, hole barrier 0.45 eV, dipole +1.59 eV and work of separation 1.02 J/m², with a bare work function of 5.01 eV for SrRuO₃ and O–Mg nearest across (its joined cell's furthest atom, of Mg, moved 3.21 Å; less sure, for a rearranged joined cell)"], "bonding": "shortest distance across 1.90 Å (O–Mg, the film's atom first); contacts within 1.17 times their covalent radii and 0.7 Å of both atoms' shortest: O–Mg 2.3 per nm² at 1.90 Å, O–Ba 2.3 per nm² at 2.43 Å, Ru–Sb 1.1 per nm² at 3.09 Å, Sr–Sb 2.3 per nm² at 3.82–3.88 Å", "structure": {"cell_A": [[2.388, 9.139, 0.0], [-9.552, 0.0, 0.0], [0.0, 0.0, 50.4]], "symbols": "Mg Sb Ba Sb Mg Mg Sb Ba Sb Mg Mg Sb Ba Sb Mg Mg Sb Ba Sb Mg Mg Sb Ba Sb Mg Mg Sb Ba Sb Mg Mg Sb Ba Sb Mg Mg Sb Ba Sb Mg Mg Sb Ba Sb Mg Mg Sb Ba Sb Mg Mg Sb Ba Sb Mg Mg Sb Ba Sb Mg O O Sr O Ru Ru O Sr O O O O Sr O Ru Ru O Sr O O O O Sr O Ru Ru O Sr O O O O Sr O Ru Ru O Sr O O O O Sr O Ru Ru O Sr O O O O Sr O Ru Ru O Sr O O O O Sr O Ru Ru O Sr O O O O Sr O Ru Ru O Sr O O O O Sr O Ru Ru O Sr O O O O Sr O Ru Ru O Sr O O", "substrate_atoms": 60, "positions_from_the_learned_potential_A": [[-2.39, 4.94, 7.54], [-4.77, 6.35, 7.9], [-2.39, 8.93, 8.12], [-2.39, 2.32, 8.37], [-4.77, 3.67, 9.28], [-4.77, 6.78, 10.76], [-2.39, 8.21, 11.57], [-2.39, 1.65, 11.84], [-4.78, 4.23, 12.08], [-2.39, 5.63, 12.91], [-2.39, 8.68, 14.46], [-2.39, 0.95, 15.29], [-4.78, 3.52, 15.53], [-2.39, 6.1, 15.77], [-4.78, 7.5, 16.6], [-2.39, 1.41, 18.15], [-4.78, 2.82, 18.98], [-2.39, 5.39, 19.22], [-4.78, 7.97, 19.46], [-4.78, 0.24, 20.29], [-4.78, 3.29, 21.84], [-2.39, 4.69, 22.67], [-4.77, 7.25, 22.95], [-4.76, 0.72, 23.11], [-2.36, 2.09, 24.02], [-2.37, 5.18, 25.54], [-4.8, 6.53, 26.36], [-2.5, 9.1, 26.68], [-2.26, 2.43, 26.92], [-4.69, 3.79, 27.04], [-7.16, 4.94, 7.54], [0.0, 6.35, 7.9], [-7.16, 8.93, 8.12], [-7.16, 2.32, 8.37], [0.0, 3.67, 9.28], [0.0, 6.78, 10.76], [-7.16, 8.21, 11.57], [-7.16, 1.65, 11.84], [-0.0, 4.23, 12.08], [-7.16, 5.63, 12.91], [-7.16, 8.68, 14.46], [-7.16, 0.95, 15.29], [0.0, 3.52, 15.53], [-7.16, 6.1, 15.77], [0.0, 7.5, 16.6], [-7.16, 1.41, 18.15], [0.0, 2.82, 18.98], [-7.16, 5.39, 19.22], [-0.0, 7.97, 19.46], [0.0, 0.24, 20.29], [-0.0, 3.29, 21.84], [-7.16, 4.69, 22.67], [-0.01, 7.27, 22.95], [0.02, 0.72, 23.07], [-7.13, 2.11, 24.01], [-7.21, 5.22, 25.56], [-0.09, 6.67, 26.35], [-7.08, 9.05, 26.51], [-7.17, 2.54, 26.87], [0.0, 4.08, 27.31], [-2.21, 2.62, 42.86], [-1.02, 7.19, 42.54], [0.09, 2.37, 41.44], [1.5, 6.68, 41.34], [-3.18, 3.5, 41.32], [-0.19, 5.79, 41.32], [-1.88, 4.9, 41.3], [-2.87, 0.06, 41.19], [0.64, 4.38, 40.1], [-2.01, 2.36, 40.1], [-0.81, 6.93, 39.77], [1.83, 8.95, 39.77], [-1.67, 4.63, 38.67], [-6.66, 4.9, 38.57], [-4.97, 5.79, 38.55], [-1.98, 8.07, 38.55], [-3.28, 6.68, 38.53], [1.29, 6.94, 38.43], [0.43, 4.65, 37.33], [-2.21, 2.62, 37.33], [-1.02, 7.19, 37.01], [-0.77, 0.08, 37.01], [0.09, 2.37, 35.91], [1.5, 6.68, 35.81], [-3.18, 3.5, 35.79], [-0.19, 5.79, 35.79], [-1.88, 4.9, 35.77], [-2.87, 0.06, 35.66], [0.64, 4.38, 34.57], [-2.01, 2.36, 34.57], [-0.81, 6.93, 34.24], [1.83, 8.95, 34.24], [-1.67, 4.63, 33.15], [-6.66, 4.9, 33.04], [-4.97, 5.79, 33.02], [-1.98, 8.07, 33.02], [-3.28, 6.68, 33.0], [1.29, 6.94, 32.9], [0.43, 4.65, 31.8], [-2.21, 2.62, 31.8], [-1.02, 7.19, 31.48], [-0.77, 0.08, 31.48], [0.09, 2.37, 30.38], [1.5, 6.68, 30.28], [-3.18, 3.5, 30.26], [-0.19, 5.79, 30.26], [-1.88, 4.9, 30.24], [-2.87, 0.06, 30.13], [0.64, 4.38, 29.04], [1.83, 8.95, 28.71], [-5.8, 7.19, 42.86], [-6.99, 2.62, 42.54], [-3.49, 6.94, 41.44], [-4.47, 2.11, 41.34], [-6.76, 8.07, 41.32], [-6.16, 1.22, 41.32], [-7.85, 0.33, 41.3], [-6.45, 4.63, 41.19], [-2.95, 8.95, 40.1], [-5.59, 6.93, 40.1], [-6.78, 2.36, 39.77], [-4.14, 4.38, 39.77], [-7.64, 0.06, 38.67], [-3.08, 0.33, 38.57], [-1.39, 1.22, 38.55], [-7.95, 3.5, 38.55], [0.3, 2.11, 38.53], [-4.68, 2.37, 38.43], [-5.54, 0.08, 37.33], [-5.8, 7.19, 37.33], [-6.99, 2.62, 37.01], [-4.35, 4.65, 37.01], [-3.49, 6.94, 35.91], [-4.47, 2.11, 35.81], [-6.76, 8.07, 35.79], [-6.16, 1.22, 35.79], [-7.85, 0.33, 35.77], [-6.45, 4.63, 35.66], [-2.95, 8.95, 34.57], [-5.59, 6.93, 34.57], [-6.78, 2.36, 34.24], [-4.14, 4.38, 34.24], [-7.64, 0.06, 33.15], [-3.08, 0.33, 33.04], [-1.39, 1.22, 33.02], [-7.95, 3.5, 33.02], [0.3, 2.11, 33.0], [-4.68, 2.37, 32.9], [-5.54, 0.08, 31.8], [-5.8, 7.19, 31.8], [-6.99, 2.62, 31.48], [-4.35, 4.65, 31.48], [-3.49, 6.94, 30.38], [-4.47, 2.11, 30.28], [-6.76, 8.07, 30.26], [-6.16, 1.22, 30.26], [-7.85, 0.33, 30.24], [-6.45, 4.63, 30.13], [-2.95, 8.95, 29.04], [-4.14, 4.38, 28.71]], "relaxed_positions_A": [[-2.39, 4.94, 7.54], [-4.77, 6.35, 7.9], [-2.39, 8.93, 8.12], [-2.39, 2.32, 8.37], [-4.77, 3.67, 9.28], [-4.77, 6.78, 10.76], [-2.39, 8.21, 11.57], [-2.39, 1.65, 11.84], [-4.78, 4.23, 12.08], [-2.39, 5.63, 12.91], [-2.39, 8.68, 14.46], [-2.39, 0.95, 15.29], [-4.78, 3.52, 15.53], [-2.39, 6.1, 15.77], [-4.78, 7.5, 16.6], [-2.39, 1.41, 18.15], [-4.78, 2.82, 18.98], [-2.39, 5.39, 19.22], [-4.78, 7.97, 19.46], [-4.78, 0.24, 20.29], [-4.78, 3.29, 21.84], [-2.39, 4.69, 22.67], [-4.78, 7.28, 22.88], [-4.74, 0.72, 23.1], [-2.38, 2.13, 24.0], [-2.35, 5.24, 25.54], [-4.79, 6.65, 26.28], [-2.4, 9.14, 26.5], [-2.3, 2.56, 27.07], [-4.69, 4.0, 27.15], [-7.16, 4.94, 7.54], [0.0, 6.35, 7.9], [-7.16, 8.93, 8.12], [-7.16, 2.32, 8.37], [0.0, 3.67, 9.28], [0.0, 6.78, 10.76], [-7.16, 8.21, 11.57], [-7.16, 1.65, 11.84], [0.0, 4.23, 12.08], [-7.16, 5.63, 12.91], [-7.16, 8.68, 14.46], [-7.16, 0.95, 15.29], [0.0, 3.52, 15.53], [-7.16, 6.1, 15.77], [0.0, 7.5, 16.6], [-7.16, 1.41, 18.15], [0.0, 2.82, 18.98], [-7.16, 5.39, 19.22], [0.0, 7.97, 19.46], [0.0, 0.24, 20.29], [0.0, 3.29, 21.84], [-7.16, 4.69, 22.67], [0.01, 7.27, 22.94], [-0.0, 0.73, 23.15], [-7.13, 2.09, 23.97], [-7.16, 5.25, 25.51], [-0.03, 6.64, 26.48], [-7.09, 9.12, 26.62], [-7.05, 2.53, 26.84], [0.11, 4.0, 27.27], [-2.26, 2.46, 42.56], [-1.07, 7.03, 42.24], [0.05, 2.21, 41.14], [1.45, 6.51, 41.04], [-3.23, 3.34, 41.02], [-0.24, 5.62, 41.02], [-1.93, 4.73, 41.0], [-2.92, -0.11, 40.89], [0.59, 4.21, 39.8], [-2.05, 2.19, 39.8], [-0.86, 6.76, 39.47], [1.78, 8.78, 39.47], [-1.72, 4.46, 38.38], [-6.71, 4.73, 38.27], [-5.02, 5.62, 38.25], [-2.03, 7.91, 38.25], [-3.33, 6.51, 38.23], [1.24, 6.78, 38.13], [0.38, 4.48, 37.03], [-2.26, 2.46, 37.03], [-1.07, 7.03, 36.71], [-0.81, -0.09, 36.71], [0.05, 2.21, 35.61], [1.45, 6.51, 35.51], [-3.23, 3.34, 35.49], [-0.24, 5.62, 35.49], [-1.93, 4.73, 35.47], [-2.92, -0.11, 35.36], [0.61, 4.23, 34.29], [-2.08, 2.28, 34.17], [-0.84, 6.79, 33.96], [1.69, 8.85, 34.08], [-1.78, 4.43, 32.79], [-6.68, 4.76, 32.68], [-4.94, 5.61, 32.71], [-1.98, 7.9, 32.67], [-3.22, 6.45, 32.7], [1.3, 6.69, 32.75], [0.36, 4.52, 31.65], [-1.98, 2.27, 31.26], [-0.99, 7.05, 31.14], [-0.59, -0.34, 31.53], [0.21, 2.06, 30.11], [1.58, 6.48, 30.05], [-3.21, 3.45, 29.89], [-0.12, 5.56, 30.05], [-1.89, 4.84, 29.9], [-2.84, 0.04, 30.01], [0.72, 4.15, 29.07], [1.68, 9.15, 28.92], [-5.84, 7.03, 42.56], [-7.04, 2.46, 42.24], [-3.54, 6.78, 41.14], [-4.52, 1.94, 41.04], [-6.81, 7.91, 41.02], [-6.21, 1.05, 41.02], [-7.9, 0.16, 41.0], [-6.5, 4.46, 40.89], [-2.99, 8.78, 39.8], [-5.64, 6.76, 39.8], [-6.83, 2.19, 39.47], [-4.19, 4.21, 39.47], [-7.69, -0.11, 38.38], [-3.13, 0.16, 38.27], [-1.43, 1.05, 38.25], [-8.0, 3.34, 38.25], [0.26, 1.94, 38.23], [-4.73, 2.21, 38.13], [-5.59, -0.09, 37.03], [-5.84, 7.03, 37.03], [-7.04, 2.46, 36.71], [-4.4, 4.48, 36.71], [-3.54, 6.78, 35.61], [-4.52, 1.94, 35.51], [-6.81, 7.91, 35.49], [-6.21, 1.05, 35.49], [-7.9, 0.16, 35.47], [-6.5, 4.46, 35.36], [-3.01, 8.8, 34.25], [-5.68, 6.84, 34.17], [-6.79, 2.21, 33.96], [-4.27, 4.28, 34.07], [-7.68, -0.14, 32.84], [-3.13, 0.23, 32.7], [-1.38, 1.07, 32.73], [-7.96, 3.32, 32.72], [0.37, 1.86, 32.75], [-4.69, 2.15, 32.69], [-5.6, -0.11, 31.55], [-5.58, 6.83, 31.29], [-7.02, 2.35, 31.16], [-4.16, 4.25, 31.49], [-3.48, 6.76, 29.93], [-4.42, 1.98, 30.09], [-6.81, 8.0, 30.05], [-6.06, 0.96, 29.97], [-7.76, 0.05, 29.74], [-6.5, 4.5, 30.07], [-2.72, 8.85, 28.89], [-4.4, 4.62, 28.92]], "largest_force_eV_per_A": 0.075}, "run_times": ["structure search with the learned potential PET-MAD and D3 (160 atoms): 501 s on 16 vCPUs (AMD EPYC).", "r²SCAN+rVV10 potentials and edges of a bulk crystal in our DFT code (5 atoms): 6 s on 16 vCPUs (AMD EPYC).", "HSE06 band edges of a bulk crystal in our DFT code (5 atoms): 8 s on 16 vCPUs (AMD EPYC).", "r²SCAN+rVV10 relaxation of a slab in our DFT code, 5 runs (60 to 160 atoms): 45 to 2,405 s each on 16 vCPUs (AMD EPYC, Intel Xeon).", "r²SCAN+rVV10 single point of a slab in our DFT code, 2 runs (160 atoms): 491 to 606 s each on 60 vCPUs (AMD EPYC, Intel Xeon).", "r²SCAN+rVV10 single point of a slab in our DFT code, 3 runs (60 to 100 atoms): 84 to 442 s each on 16 vCPUs (AMD EPYC, Intel Xeon).", "r²SCAN+rVV10 relaxation of a slab in our DFT code (160 atoms): 3,849 s on 16 vCPUs (AMD EPYC)."]}